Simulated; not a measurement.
{"material": "Pm-3m ZrRu(100) on Fm-3m Cs₂SnCl₆(100)", "family": "metals on semiconductors and insulators", "design": {"substrate": "Cs2SnCl6", "film": "ZrRu", "fit": 1}, "method": "One abrupt interface between two stoichiometric slabs in vacuum, at 0 K, with the film strained to the substrate. Indices are on the axes of each space group's standard setting. Each crystal was relaxed beforehand in r²SCAN+rVV10 in VASP. The learned potential PET-MAD ranked its faces and endings, and with D3 chose the arrangement, and but for magnetic metals and some other magnets set the film's thinning and inner displacements and each slab's far face, which DFT holds as they are. r²SCAN+rVV10 in our DFT code (PAW, 480 eV, dipole correction) relaxed up to 6 Å on each side of the interface, and the same atoms of each slab alone, for up to three pairs of endings. The values are those of the pair with the highest work of separation less the cost of its two cuts, which is the potential's less what the bare slabs gain in DFT. Band edges are those of the unstrained bulk crystals in HSE06, plus any spin–orbit shift from r²SCAN in VASP, lined up by the atoms' potentials in each slab's middle, and followed to the interface along any field there.", "check_against_measurements": {"summary": "The barriers were compared with published measurements on 249 pairs, whatever face was measured and with a pair's two barriers related by its measured gap, and were 0.45 eV off for electrons and 0.53 for holes (root mean square), with the largest misses on wide gaps. Their differences between two substrates under one metal beat predicting none, though for electrons only narrowly without the gaps of over 5 eV, but those between two metals on one substrate didn't: they were 0.44 eV off against 0.38, though 70% of those measured at 0.2 eV or more had the right sign. The works were compared with those of 62 pairs, mostly from liquid drops on ceramics or glass and then raised by 28% (the median by which the solid metals' calculated surface energies exceed their liquids' measured surface tensions), and were 0.76 J/m² too high on average, most of all on nitrides, SiC and diamond, and their differences were worse than predicting none (1.04 against 0.54 J/m²). The dipole is unchecked. Where two metals' barriers were calculated to differ by 0.65 eV or more, the measured difference was typically a third of that, so a ranking of metals is the calculation's, and may not hold in real contacts. The 25 electron barriers that were calculated at 0.6 eV or less, with 1.5 eV or more for holes, were 0.5 eV too low on average. About a fifth of the library was added after this comparison: most of its magnets, ordered alloys and semimetals, every crystal of over 24 atoms, and those with Pr, Nd or a noble gas. Eleven electron barriers with those metals, seven of them Cr's, were then 0.77 eV off, or 0.43 without Cr on BN, which was 2.2 eV too low. Three more were stopped unfinished.", "properties": {"electron barrier": {"bar": "missed, with an error in a change of substrate of 0.63 eV, against a bar of 0.40 and 1.31 for predicting no change", "least_change_taken_as_resolved": "0.65 eV"}, "hole barrier": {"bar": "missed, with an error in a change of substrate of 0.80 eV, against a bar of 0.40 and 1.71 for predicting no change", "least_change_taken_as_resolved": "0.8 eV"}}, "failed": {"a barrier's change between two metals on one substrate": "an error of 0.44 eV, against a bar of 0.40 and 0.38 for predicting no change", "work of separation": "an error in a change of 1.04 J/m², against a bar of 0.45 and 0.54 for predicting no change"}}, "known_limit": "Against measurements of liquid metals on crystals with a gap, this method's works of separation did worse than predicting no change. They are those of ideal, clean faces, and can be many times the measured ones, above all on diamond, SiC and nitrides. Our DFT code often warns that a k-mesh, which is shifted off Γ, lacks the crystal's symmetry. For 107 bulk crystals with that warning, the HSE06 gaps were within 0.1 eV of VASP's. Its effect on the slabs is untested.", "warnings": ["Nothing tests how far the two crystals would react in time, or whether this interface could be grown. Other faces, endings or oxygen contents can give very different values."], "caution": "Some of these results are doubtful; see the notes after them.", "substrate": {"formula": "Cs2SnCl6", "space_group": "Fm-3m", "lattice_lengths_A": [10.288, 10.288, 10.288], "face": "(100)", "cells_in_the_ending": 1, "outer_planes_before_relaxing": "CsCl, SnCl₄ at 2.6 Å (the cut goes through a plane of Cs₂Cl₂, and leaves it partly filled, with CsCl)", "on_the_relaxed_bare_face": "each element's outermost atom lies at a depth of 0.0 Å for Cl, 0.2 Å for Cs and 2.5 Å for Sn", "hse06_gap_eV": 3.92, "r2scan_rvv10_gap_without_spin_orbit_coupling_eV": 3.06, "spin_orbit_coupling_included": true, "bare_ionisation_energy_eV": 6.62, "bare_electron_affinity_eV": 2.7}, "film": {"formula": "ZrRu", "space_group": "Pm-3m", "lattice_lengths_A": [3.254, 3.254, 3.254], "face": "(100)", "cells_in_the_ending": 1, "outer_planes_before_relaxing": "Zr, Ru at 1.6 Å", "on_the_relaxed_bare_face": "each element's outermost atom lies at a depth of 0.0 Å for Zr and 1.5 Å for Ru", "note": "The lattice lengths are the unstrained crystal's, and the bare levels the strained film's.", "bare_work_function_eV": 4.22}, "fit": "5 cells of ZrRu(100) on 1 of Cs₂SnCl₆(100), with [02-1] along [011], in 52.9 Å² and 76 atoms; the film is strained by +0.0% and +0.0% in the plane and +0.1% along its normal", "values": {"electron_barrier_eV": 0.92, "hole_barrier_eV": 3.0, "work_of_separation_J_per_m2": 0.49, "shortest_distance_across_A": 2.63, "interface_dipole_eV": 0.61}, "standard_errors": {}, "definitions": {"electron_barrier_eV": "The substrate's conduction edge less the Fermi level.", "hole_barrier_eV": "The Fermi level less the substrate's valence edge.", "work_of_separation_J_per_m2": "The energy to part the interface into two relaxed slabs, with the film still strained.", "shortest_distance_across_A": "The shortest distance between an atom of the substrate and one of the film.", "interface_dipole_eV": "How far joining raises the film's levels against the substrate's, from where a common vacuum level puts them."}, "search": ["the learned potential PET-MAD, with D3's dispersion, relaxed 32 placings of 2 pairs of endings, and has a work of separation of 0.55 J/m² for this one", "Cs₂SnCl₆ ends, before relaxing and in one cell of its face, in CsCl, SnCl₄ at 2.6 Å (the cut goes through a plane of Cs₂Cl₂, and leaves it partly filled, with CsCl)", "ZrRu ends, before relaxing and in one cell of its face, in Zr, Ru at 1.6 Å"], "other_endings": ["in the same DFT with ZrRu ending in Ru, Zr at 1.6 Å, which ranks 0.06 J/m² behind: electron barrier 0.49 eV, hole barrier 3.43 eV, dipole +0.83 eV and work of separation 0.41 J/m², with a bare work function of 4.02 eV for ZrRu and Ru–Cl nearest across (its joined cell's furthest atom, of Cs, moved 0.47 Å)"], "bonding": "shortest distance across 2.63 Å (Zr–Cl, the film's atom first); contacts within 1.17 times their covalent radii and 0.7 Å of both atoms' shortest: Zr–Cl 3.8 per nm² at 2.63 Å, Zr–Cs 1.9 per nm² at 3.86 Å", "structure": {"cell_A": [[7.274, 0.0, 0.0], [0.0, 7.274, 0.0], [0.0, 0.0, 48.0]], "symbols": "Cs Cl Sn Cl Cl Cl Cl Cl Cs Cs Cl Sn Cl Cl Cl Cl Cl Cs Cs Cl Sn Cl Cl Cl Cl Cl Cs Cs Cl Sn Cl Cl Cl Cl Cl Cs Ru Zr Ru Zr Ru Zr Ru Zr Ru Zr Ru Zr Ru Zr Ru Zr Ru Zr Ru Zr Ru Zr Ru Zr Ru Zr Ru Zr Ru Zr Ru Zr Ru Zr Ru Zr Ru Zr Ru Zr", "substrate_atoms": 36, "positions_from_the_learned_potential_A": [[3.63, 7.27, 6.74], [3.63, 3.63, 6.54], [3.64, 3.63, 9.01], [1.91, 5.37, 9.02], [5.36, 1.9, 9.02], [1.91, 1.9, 9.02], [5.36, 5.36, 9.02], [3.64, 3.64, 11.46], [0.0, 3.64, 11.6], [3.64, 7.27, 11.66], [7.27, 7.27, 11.77], [0.0, 0.0, 14.22], [5.54, 1.73, 14.22], [1.73, 5.54, 14.22], [5.54, 5.54, 14.22], [1.73, 1.73, 14.22], [0.0, 0.0, 16.67], [3.64, -0.0, 16.79], [0.0, 3.64, 16.79], [3.64, 3.64, 16.91], [3.64, 3.64, 19.37], [1.9, 5.37, 19.37], [5.37, 1.9, 19.37], [1.9, 1.9, 19.37], [5.37, 5.37, 19.37], [3.64, 3.64, 21.85], [0.0, 3.64, 21.88], [3.64, 0.0, 21.93], [0.0, 7.27, 21.9], [0.0, 0.01, 24.29], [5.52, 1.75, 24.59], [1.76, 5.54, 24.6], [5.5, 5.56, 24.61], [1.77, 1.73, 24.62], [7.27, 7.27, 28.12], [7.26, 3.64, 26.7], [0.74, 5.83, 41.46], [1.46, 0.74, 40.21], [0.74, 5.83, 38.47], [1.47, 0.74, 36.91], [0.74, 5.83, 35.23], [1.45, 0.74, 33.62], [0.73, 5.85, 31.91], [1.39, 0.69, 30.23], [2.19, 2.92, 41.46], [2.92, 5.1, 40.21], [2.19, 2.92, 38.47], [2.92, 5.11, 36.91], [2.19, 2.92, 35.24], [2.93, 5.12, 33.66], [2.19, 2.91, 31.96], [3.01, 5.15, 30.43], [5.1, 4.37, 41.46], [5.83, 6.56, 40.21], [5.1, 4.38, 38.47], [5.83, 6.56, 36.91], [5.1, 4.38, 35.24], [5.84, 6.56, 33.62], [5.09, 4.38, 31.96], [5.88, 6.62, 30.24], [6.56, 1.46, 41.46], [0.01, 3.65, 40.21], [6.56, 1.47, 38.47], [0.01, 3.65, 36.91], [6.55, 1.47, 35.23], [0.01, 3.65, 33.68], [6.54, 1.45, 31.91], [7.27, 3.64, 30.53], [3.65, 0.01, 41.46], [4.37, 2.19, 40.21], [3.65, 0.01, 38.47], [4.38, 2.2, 36.91], [3.65, 0.01, 35.23], [4.36, 2.19, 33.66], [3.64, 0.01, 31.93], [4.25, 2.16, 30.43]], "relaxed_positions_A": [[3.63, 7.27, 6.74], [3.63, 3.63, 6.54], [3.64, 3.63, 9.01], [1.91, 5.37, 9.02], [5.36, 1.9, 9.02], [1.91, 1.9, 9.02], [5.36, 5.36, 9.02], [3.64, 3.64, 11.46], [0.0, 3.64, 11.6], [3.64, 7.27, 11.66], [7.27, 7.27, 11.77], [0.0, 0.0, 14.22], [5.54, 1.73, 14.22], [1.73, 5.54, 14.22], [5.54, 5.54, 14.22], [1.73, 1.73, 14.22], [0.0, 0.0, 16.67], [3.64, 0.0, 16.79], [0.0, 3.64, 16.79], [3.64, 3.64, 16.91], [3.64, 3.64, 19.37], [1.9, 5.37, 19.37], [5.37, 1.9, 19.37], [1.9, 1.9, 19.37], [5.37, 5.37, 19.37], [3.64, 3.64, 21.82], [0.0, 3.64, 21.94], [3.64, 0.0, 21.99], [0.0, 7.28, 21.99], [0.0, 0.0, 24.42], [5.48, 1.78, 24.57], [1.8, 5.5, 24.58], [5.47, 5.51, 24.58], [1.8, 1.77, 24.58], [7.28, 7.28, 28.11], [7.27, 3.64, 26.63], [0.73, 5.82, 41.42], [1.46, 0.73, 40.17], [0.73, 5.83, 38.43], [1.46, 0.74, 36.87], [0.73, 5.84, 35.18], [1.46, 0.74, 33.59], [0.74, 5.81, 31.91], [1.38, 0.66, 30.25], [2.18, 2.91, 41.42], [2.91, 5.1, 40.17], [2.19, 2.92, 38.43], [2.91, 5.1, 36.87], [2.19, 2.92, 35.19], [2.91, 5.11, 33.63], [2.18, 2.93, 31.92], [3.01, 5.14, 30.44], [5.09, 4.37, 41.42], [5.82, 6.55, 40.17], [5.1, 4.37, 38.43], [5.82, 6.56, 36.87], [5.09, 4.38, 35.19], [5.82, 6.55, 33.59], [5.1, 4.37, 31.92], [5.92, 6.64, 30.27], [6.55, 1.46, 41.42], [0.0, 3.64, 40.17], [6.55, 1.46, 38.43], [0.0, 3.65, 36.87], [6.55, 1.46, 35.18], [0.0, 3.65, 33.65], [6.54, 1.48, 31.91], [7.28, 3.64, 30.49], [3.64, 0.0, 41.42], [4.37, 2.19, 40.17], [3.64, 0.01, 38.43], [4.37, 2.19, 36.87], [3.64, 0.01, 35.18], [4.37, 2.19, 33.63], [3.64, 0.01, 31.9], [4.26, 2.17, 30.44]], "largest_force_eV_per_A": 0.027}, "notes_on_the_results": {"warnings": ["Cs₂SnCl₆'s bare levels, and so the dipole, are those of its partly filled plane, and may be far from a real surface's. So may the line-up, where the crystals hardly bond.", "The crystals have begun to react or mix, and the values include that. These atoms have lost at least half of their shortest bonds to their own crystal, and are bonded to the other: 1 Cl of Cs₂SnCl₆ (from Sn to Zr)."]}, "run_times": ["structure search with the learned potential PET-MAD and D3 (76 atoms): 134 s on 16 vCPUs (AMD EPYC).", "r²SCAN+rVV10 potentials and edges of a bulk crystal in our DFT code (9 atoms): 6 s on 16 vCPUs (AMD EPYC).", "HSE06 band edges of a bulk crystal in our DFT code (9 atoms): 10 s on 16 vCPUs (AMD EPYC).", "r²SCAN+rVV10 relaxation of a slab in our DFT code, 5 runs (36 to 76 atoms): 22 to 196 s each on 16 vCPUs (AMD EPYC, Intel Xeon).", "r²SCAN+rVV10 single point of a slab in our DFT code, 5 runs (36 to 76 atoms): 23 to 395 s each on 16 vCPUs (AMD EPYC, Intel Xeon)."]}